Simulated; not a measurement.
{"formula": "CmSeCl", "space_group": "Pnma", "property": "altermagnetism and spin splitting", "method": {"name": "r²SCAN", "program": "dft", "known_error": "Its classing of a given order agreed with a second analysis for all 137 antiferromagnets in our tests, so it is as sure as the calculated order and structure."}, "notes": ["These values belong to the calculated collinear order, which may well not be the real one, and another order would have others.", "The values leave out spin–orbit coupling.", "The remaining notes are on the crystal's structure and ground state.", "Nearly all the compounds of Cm from which the hull is built are copies of like elements' compounds, so a missing competing phase is likelier than usual.", "The gap in r²SCAN is typically 20 to 30% too narrow, by our tests.", "With spin–orbit coupling a gap in r²SCAN is usually too narrow, so it needn't be nearer the real one than the gap without.", "r²SCAN can choose the wrong magnetic order, or give one to a crystal that really has none."], "caution": "The crystal's structure or ground state is in some doubt; see the notes after the results.", "structure": {"cell": {"a": 7.493, "b": 4.221, "c": 8.955}, "sites": [["Cm", "4c", 0.2414, 0.25, 0.1337], ["Se", "4c", 0.0398, 0.25, 0.8311], ["Cl", "4c", 0.1367, 0.25, 0.4406]], "relaxed_in": "r²SCAN", "starting_structure": "a guess, made by putting other elements into another crystal's structure, with its cell estimated from like compounds, by learned potentials and a fit to DFT's volumes"}, "values": {"is_altermagnet": false, "largest_spin_moment_within_a_sphere_μB": 6.75, "best_other_order_less_best_altermagnet_meV_per_magnetic_atom": -2.5}, "ground_state": {"method": "r²SCAN", "program": "dft", "energy_above_hull_meV_per_atom": 29, "magnetic_order": "antiferromagnetic"}, "notes_on_the_results": {"notes": ["In the calculated order, spins are opposed in all of the Cm–Cm pairs at 4.22 Å and in all at 4.29 Å. The real crystal's pattern can be another.", "It isn't an altermagnet, since a translation takes one spin's atoms to the other's, which makes the two spins' bands the same at every k-point. Of the orders that were searched, the best altermagnet lies 2.5 meV per Cm higher. That compares the best order of each sort on the structure and k-points of the search's rougher runs, and so leaves out what each gains by relaxing.", "The remaining notes are on the crystal's structure and ground state.", "Another structure of this formula, one built by analogy with a form of NdSeCl, in space group Pnma too but with its atoms arranged differently, lies 28 meV per atom below the crystal.", "The ground state's band edges weren't searched for again with spin–orbit coupling, so its gap with that may be too wide."]}}